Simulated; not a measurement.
{"series": "Wet etching by water, helped by F⁻, with 3 further water molecules: Si(OH)₃ bound to another Si through O", "what_changes": "the group that leaves", "about": "These values are gathered from the members' own records, and the series may have further members that aren't given here. A pair of members is compared in the methods that have both. The methods disagree on it if two put it in opposite orders, each by more than any stated margin, and it's otherwise too close to tell if one is within that margin. Signs are counted likewise. A percentage is null where the mean size is within the margin. Agreement between methods doesn't show that they're right.", "quantities": [{"quantity": "the free-energy barrier at 25 °C, in kJ/mol, as the largest rise from the separate reactants, their complex or an intermediate", "methods_and_checks": ["Each cluster is a free molecule, whose name gives the bond that breaks after a dash, or as atoms 1 and 2 of its SMILES, and one step's rate isn't a film's etch rate. The functionals' values are def2-TZVPD single points by PySCF 2.15.1, in SMD water unless another continuum is named, on B3LYP-D4's structures, which a learned potential proposed, and with B3LYP-D4's vibrations. Any CCSD(T) is Psi4 1.11's DLPNO, with MP2's correction to the basis limit and ωB97M-V's solvation. The separate reactants are the cluster alone, and the etchant with its waters, each at 1 mol/L but for water, which is pure. Every method's barrier is along the path whose top is the lowest found by ωB97M-V, though it may start from a minimum beside that path, and every method's highest free energy is on that same path, which needn't be the lowest by the other methods. These calculations missed their check against measurements. ωB97M-V's barriers are 13 kJ/mol (17%) off on average for molecules in water, and order 49 of 53 clearly different pairs rightly, but its differences are about as far off as the measured ones are large. Against films' etch rates it's 27 kJ/mol (30%) off for Si, Ge and their compounds, and 44 (54%) too low for metals' oxides. It orders only 24 of 35 clear pairs of films rightly, and wrongly makes nitride faster than silica in dilute HF, and Ge slower than Si in H₂O₂.", "Water's own path also runs in such a bath, so a barrier above water's doesn't mean that this etchant slows the step."], "members": [{"member": "Si(OH)₃–OSiH₃", "note": "Associative.", "ωB97M-V": 85.3, "PBE0-D3(BJ)": 86.9, "r²SCAN-D4": 79.0, "LC-ωPBE-D3(BJ)": 92.5, "CCSD(T)": 94.8, "ωB97M-V in C-PCM": 78.4}, {"member": "Si(OH)₃–OSi(OH)₃", "note": "Associative.", "ωB97M-V": 75.7, "PBE0-D3(BJ)": 72.0, "r²SCAN-D4": 66.4, "LC-ωPBE-D3(BJ)": 80.9, "ωB97M-V in C-PCM": 66.3}], "agreement": {"margin": 4.0, "all methods": {"on_each_member's_sign": {"agree": 2, "disagree": 0}, "on_each_pair's_order": {"agree": 1, "disagree": 0}}, "PBE0-D3(BJ) against ωB97M-V": {"on_each_member's_sign": {"agree": 2, "disagree": 0}, "on_each_pair's_order": {"agree": 1, "disagree": 0}, "mean_difference": -1.05, "mean_absolute_difference_as_percent_of_the_mean_size": 3.3, "mean_absolute_difference_in_changes_between_members_as_percent_of_their_mean_size": 55.2}, "r²SCAN-D4 against ωB97M-V": {"on_each_member's_sign": {"agree": 2, "disagree": 0}, "on_each_pair's_order": {"agree": 1, "disagree": 0}, "mean_difference": -7.8, "mean_absolute_difference_as_percent_of_the_mean_size": 9.7, "mean_absolute_difference_in_changes_between_members_as_percent_of_their_mean_size": 31.3}, "LC-ωPBE-D3(BJ) against ωB97M-V": {"on_each_member's_sign": {"agree": 2, "disagree": 0}, "on_each_pair's_order": {"agree": 1, "disagree": 0}, "mean_difference": 6.2, "mean_absolute_difference_as_percent_of_the_mean_size": 7.7, "mean_absolute_difference_in_changes_between_members_as_percent_of_their_mean_size": 20.8}, "ωB97M-V in C-PCM against ωB97M-V": {"on_each_member's_sign": {"agree": 2, "disagree": 0}, "on_each_pair's_order": {"agree": 1, "disagree": 0}, "mean_difference": -8.15, "mean_absolute_difference_as_percent_of_the_mean_size": 10.1, "mean_absolute_difference_in_changes_between_members_as_percent_of_their_mean_size": 26.0}}}, {"quantity": "the path's highest free energy above the separate reactants at 25 °C, in kJ/mol", "methods_and_checks": ["Each cluster is a free molecule, whose name gives the bond that breaks after a dash, or as atoms 1 and 2 of its SMILES, and one step's rate isn't a film's etch rate. The functionals' values are def2-TZVPD single points by PySCF 2.15.1, in SMD water unless another continuum is named, on B3LYP-D4's structures, which a learned potential proposed, and with B3LYP-D4's vibrations. Any CCSD(T) is Psi4 1.11's DLPNO, with MP2's correction to the basis limit and ωB97M-V's solvation. The separate reactants are the cluster alone, and the etchant with its waters, each at 1 mol/L but for water, which is pure. Every method's barrier is along the path whose top is the lowest found by ωB97M-V, though it may start from a minimum beside that path, and every method's highest free energy is on that same path, which needn't be the lowest by the other methods. These calculations missed their check against measurements. ωB97M-V's barriers are 13 kJ/mol (17%) off on average for molecules in water, and order 49 of 53 clearly different pairs rightly, but its differences are about as far off as the measured ones are large. Against films' etch rates it's 27 kJ/mol (30%) off for Si, Ge and their compounds, and 44 (54%) too low for metals' oxides. It orders only 24 of 35 clear pairs of films rightly, and wrongly makes nitride faster than silica in dilute HF, and Ge slower than Si in H₂O₂.", "Water's own path also runs in such a bath, so a barrier above water's doesn't mean that this etchant slows the step."], "members": [{"member": "Si(OH)₃–OSiH₃", "ωB97M-V": 85.3, "PBE0-D3(BJ)": 86.9, "r²SCAN-D4": 79.0, "LC-ωPBE-D3(BJ)": 92.5, "CCSD(T)": 94.8, "ωB97M-V in C-PCM": 78.4}, {"member": "Si(OH)₃–OSi(OH)₃", "ωB97M-V": 75.7, "PBE0-D3(BJ)": 71.1, "r²SCAN-D4": 61.2, "LC-ωPBE-D3(BJ)": 80.9, "ωB97M-V in C-PCM": 64.3}], "agreement": {"margin": 4.0, "all methods": {"on_each_member's_sign": {"agree": 2, "disagree": 0}, "on_each_pair's_order": {"agree": 1, "disagree": 0}}, "PBE0-D3(BJ) against ωB97M-V": {"on_each_member's_sign": {"agree": 2, "disagree": 0}, "on_each_pair's_order": {"agree": 1, "disagree": 0}, "mean_difference": -1.5, "mean_absolute_difference_as_percent_of_the_mean_size": 3.9, "mean_absolute_difference_in_changes_between_members_as_percent_of_their_mean_size": 64.6}, "r²SCAN-D4 against ωB97M-V": {"on_each_member's_sign": {"agree": 2, "disagree": 0}, "on_each_pair's_order": {"agree": 1, "disagree": 0}, "mean_difference": -10.4, "mean_absolute_difference_as_percent_of_the_mean_size": 12.9, "mean_absolute_difference_in_changes_between_members_as_percent_of_their_mean_size": 85.4}, "LC-ωPBE-D3(BJ) against ωB97M-V": {"on_each_member's_sign": {"agree": 2, "disagree": 0}, "on_each_pair's_order": {"agree": 1, "disagree": 0}, "mean_difference": 6.2, "mean_absolute_difference_as_percent_of_the_mean_size": 7.7, "mean_absolute_difference_in_changes_between_members_as_percent_of_their_mean_size": 20.8}, "ωB97M-V in C-PCM against ωB97M-V": {"on_each_member's_sign": {"agree": 2, "disagree": 0}, "on_each_pair's_order": {"agree": 1, "disagree": 0}, "mean_difference": -9.15, "mean_absolute_difference_as_percent_of_the_mean_size": 11.4, "mean_absolute_difference_in_changes_between_members_as_percent_of_their_mean_size": 46.9}}}]}